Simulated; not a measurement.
{"material": "P6₃/mmc Co(10-10) on C2/m BiS₂(10-1)", "family": "metals on semiconductors and insulators", "design": {"substrate": "BiS2", "film": "Co", "fit": 1}, "method": "One abrupt interface between two stoichiometric slabs in vacuum, at 0 K, with the film strained to the substrate. Indices are on the axes of each space group's standard setting. Each crystal was relaxed beforehand in r²SCAN+rVV10 in VASP. The learned potential PET-MAD ranked its faces and endings, and with D3 chose the arrangement, and but for magnetic metals and some other magnets set the film's thinning and inner displacements and each slab's far face, which DFT holds as they are. r²SCAN+rVV10 in our DFT code (PAW, 480 eV, dipole correction) relaxed up to 6 Å on each side of the interface, and the same atoms of each slab alone, for up to three pairs of endings. The values are those of the pair with the highest work of separation less the cost of its two cuts, which is the potential's less what the bare slabs gain in DFT. Band edges are those of the unstrained bulk crystals in HSE06, plus any spin–orbit shift, lined up by the atoms' potentials in each slab's middle, and followed to the interface along any field there. The spin–orbit shifts of BiS₂ are HSE06's own, on that build. They're how far the whole zone's edges move, against the mean potential, when the coupling is turned on.", "check_against_measurements": {"summary": "The barriers were compared with published measurements on 249 pairs, whatever face was measured and with a pair's two barriers related by its measured gap, and were 0.45 eV off for electrons and 0.53 for holes (root mean square), with the largest misses on wide gaps. Their differences between two substrates under one metal beat predicting none, though for electrons only narrowly without the gaps of over 5 eV, but those between two metals on one substrate didn't: they were 0.44 eV off against 0.38, though 70% of those measured at 0.2 eV or more had the right sign. The works were compared with those of 62 pairs, mostly from liquid drops on ceramics or glass and then raised by 28% (the median by which the solid metals' calculated surface energies exceed their liquids' measured surface tensions), and were 0.76 J/m² too high on average, most of all on nitrides, SiC and diamond, and their differences were worse than predicting none (1.04 against 0.54 J/m²). The dipole is unchecked. Where two metals' barriers were calculated to differ by 0.65 eV or more, the measured difference was typically a third of that, so a ranking of metals is the calculation's, and may not hold in real contacts. The 25 electron barriers that were calculated at 0.6 eV or less, with 1.5 eV or more for holes, were 0.5 eV too low on average. About a fifth of the library was added after this comparison: most of its magnets, ordered alloys and semimetals, every crystal of over 24 atoms, and those with Pr, Nd or a noble gas. Eleven electron barriers with those metals, seven of them Cr's, were then 0.77 eV off, or 0.43 without Cr on BN, which was 2.2 eV too low. Three more were stopped unfinished.", "properties": {"electron barrier": {"bar": "missed, with an error in a change of substrate of 0.63 eV, against a bar of 0.40 and 1.31 for predicting no change", "least_change_taken_as_resolved": "0.65 eV"}, "hole barrier": {"bar": "missed, with an error in a change of substrate of 0.80 eV, against a bar of 0.40 and 1.71 for predicting no change", "least_change_taken_as_resolved": "0.8 eV"}}, "failed": {"a barrier's change between two metals on one substrate": "an error of 0.44 eV, against a bar of 0.40 and 0.38 for predicting no change", "work of separation": "an error in a change of 1.04 J/m², against a bar of 0.45 and 0.54 for predicting no change"}}, "known_limit": "Against measurements of liquid metals on crystals with a gap, this method's works of separation did worse than predicting no change. They are those of ideal, clean faces, and can be many times the measured ones, above all on diamond, SiC and nitrides. Our DFT code often warns that a k-mesh, which is shifted off Γ, lacks the crystal's symmetry. For 107 bulk crystals with that warning, the HSE06 gaps were within 0.1 eV of VASP's. Its effect on the slabs is untested.", "warnings": ["Nothing tests how far the two crystals would react in time, or whether this interface could be grown. Other faces, endings or oxygen contents can give very different values."], "caution": "Some of these results are doubtful; see the notes after them.", "substrate": {"formula": "BiS2", "space_group": "C2/m", "lattice_lengths_A": [15.838, 4.023, 11.448], "face": "(10-1)", "cells_in_the_ending": 1, "outer_planes_before_relaxing": "Bi, S at 0.4 Å, S at 0.9 Å, BiS at 1.4 Å", "on_the_relaxed_bare_face": "each element's outermost atom lies at a depth of 0.0 Å for S and 0.8 Å for Bi", "hse06_gap_eV": 1.23, "r2scan_rvv10_gap_without_spin_orbit_coupling_eV": 1.36, "spin_orbit_coupling_included": true, "bare_ionisation_energy_eV": 6.05, "bare_electron_affinity_eV": 4.83}, "film": {"formula": "Co", "space_group": "P6_3/mmc", "lattice_lengths_A": [2.466, 2.466, 4.003], "face": "(10-10)", "cells_in_the_ending": 1, "outer_planes_before_relaxing": "Co, Co at 0.7 Å, Co at 2.1 Å, Co at 2.8 Å", "note": "The lattice lengths are the unstrained crystal's, and the bare levels the strained film's.", "bare_work_function_eV": 4.82}, "fit": "5 cells of Co(10-10) on 1 of BiS₂(10-1), with [0001] along [010], in 51.2 Å² and 108 atoms; the film is strained by +3.1% and +0.5% in the plane and −2.0% along its normal", "values": {"electron_barrier_eV": 0.37, "hole_barrier_eV": 0.86, "work_of_separation_J_per_m2": 2.34, "shortest_distance_across_A": 2.2, "interface_dipole_eV": -0.37}, "standard_errors": {}, "definitions": {"electron_barrier_eV": "The substrate's conduction edge less the Fermi level.", "hole_barrier_eV": "The Fermi level less the substrate's valence edge.", "work_of_separation_J_per_m2": "The energy to part the interface into two relaxed slabs, with the film still strained.", "shortest_distance_across_A": "The shortest distance between an atom of the substrate and one of the film.", "interface_dipole_eV": "How far joining raises the film's levels against the substrate's, from where a common vacuum level puts them."}, "search": ["the learned potential PET-MAD, with D3's dispersion, relaxed 32 placings, and has a work of separation of 2.89 J/m² for this one", "BiS₂ ends, before relaxing and in one cell of its face, in Bi, S at 0.4 Å, S at 0.9 Å, BiS at 1.4 Å", "Co ends, before relaxing and in one cell of its face, in Co, Co at 0.7 Å, Co at 2.1 Å, Co at 2.8 Å", "the potential has no spin, and was given Ni in place of Co", "in the search, ferromagnetic Co kept its bulk's structure throughout"], "other_endings": [], "bonding": "shortest distance across 2.20 Å (Co–S, the film's atom first); contacts within 1.17 times their covalent radii and 0.7 Å of both atoms' shortest: Co–S 15.6 per nm² at 2.20–2.39 Å, Co–Bi 5.9 per nm² at 2.63–2.99 Å", "structure": {"cell_A": [[4.023, 0.0, 0.0], [0.0, 12.718, 0.0], [0.0, 0.0, 48.0]], "symbols": "Bi S S Bi S S S S Bi S S Bi Bi S S Bi S S S S Bi S S Bi Bi S S Bi S S S S Bi S S Bi Bi S S Bi S S S S Bi S S Bi Co Co Co Co Co Co Co Co Co Co Co Co Co Co Co Co Co Co Co Co Co Co Co Co Co Co Co Co Co Co Co Co Co Co Co Co Co Co Co Co Co Co Co Co Co Co Co Co Co Co Co Co Co Co Co Co Co Co Co Co", "substrate_atoms": 48, "positions_from_the_learned_potential_A": [[0.01, 1.28, 7.05], [4.0, 5.04, 6.87], [4.01, 11.67, 7.62], [1.98, 6.07, 8.25], [4.02, 8.27, 8.23], [2.02, 1.57, 8.85], [2.01, 3.39, 9.76], [0.0, 9.08, 10.14], [2.01, 11.15, 10.21], [0.0, 5.84, 10.8], [0.0, 0.15, 11.28], [4.02, 3.4, 11.8], [2.01, 7.02, 12.37], [2.01, 10.31, 12.76], [2.01, 4.58, 13.31], [0.0, 11.96, 13.73], [2.01, 1.34, 13.86], [-0.0, 7.09, 14.39], [-0.0, 8.92, 15.32], [2.01, 1.96, 15.84], [4.02, 4.05, 15.98], [2.01, 11.44, 16.4], [2.01, 5.71, 16.95], [2.01, 9.0, 17.34], [-0.0, 12.55, 18.04], [0.0, 3.12, 18.43], [0.0, 10.11, 18.98], [2.01, 4.78, 19.4], [0.0, 6.88, 19.53], [2.01, 12.63, 20.05], [2.01, 1.74, 20.98], [4.02, 7.49, 21.51], [2.01, 9.59, 21.64], [4.02, 4.25, 22.06], [4.02, 11.25, 22.61], [-0.0, 1.81, 23.0], [2.0, 5.42, 23.66], [2.0, 8.67, 24.09], [2.01, 2.97, 24.66], [0.01, 10.38, 25.04], [1.99, 12.39, 24.98], [0.01, 5.72, 25.64], [0.05, 7.46, 26.79], [3.87, 12.14, 27.93], [1.82, 1.01, 27.2], [2.31, 9.53, 28.97], [3.29, 3.18, 28.68], [2.01, 5.9, 28.19], [2.35, 4.45, 41.13], [0.34, 3.18, 40.43], [2.35, 5.72, 39.04], [0.34, 4.45, 38.34], [2.35, 4.45, 36.94], [0.34, 3.18, 36.25], [2.35, 5.72, 34.85], [0.34, 4.45, 34.15], [2.35, 4.45, 32.76], [0.34, 3.18, 32.06], [2.35, 5.72, 30.67], [0.34, 4.45, 29.97], [2.35, 7.0, 41.13], [0.34, 5.72, 40.43], [2.35, 8.27, 39.04], [0.34, 7.0, 38.34], [2.35, 7.0, 36.94], [0.34, 5.72, 36.25], [2.35, 8.27, 34.85], [0.34, 7.0, 34.15], [2.35, 7.0, 32.76], [0.34, 5.72, 32.06], [2.35, 8.27, 30.67], [0.34, 7.0, 29.97], [2.35, 9.54, 41.13], [0.34, 8.27, 40.43], [2.35, 10.81, 39.04], [0.34, 9.54, 38.34], [2.35, 9.54, 36.94], [0.34, 8.27, 36.25], [2.35, 10.81, 34.85], [0.34, 9.54, 34.15], [2.35, 9.54, 32.76], [0.34, 8.27, 32.06], [2.35, 10.81, 30.67], [0.34, 9.54, 29.97], [2.35, 12.08, 41.13], [0.34, 10.81, 40.43], [2.35, 0.64, 39.04], [0.34, 12.08, 38.34], [2.35, 12.08, 36.94], [0.34, 10.81, 36.25], [2.35, 0.64, 34.85], [0.34, 12.08, 34.15], [2.35, 12.08, 32.76], [0.34, 10.81, 32.06], [2.35, 0.64, 30.67], [0.34, 12.08, 29.97], [2.35, 1.91, 41.13], [0.34, 0.64, 40.43], [2.35, 3.18, 39.04], [0.34, 1.91, 38.34], [2.35, 1.91, 36.94], [0.34, 0.64, 36.25], [2.35, 3.18, 34.85], [0.34, 1.91, 34.15], [2.35, 1.91, 32.76], [0.34, 0.64, 32.06], [2.35, 3.18, 30.67], [0.34, 1.91, 29.97]], "relaxed_positions_A": [[0.01, 1.28, 7.05], [4.0, 5.04, 6.87], [4.01, 11.67, 7.62], [1.98, 6.07, 8.25], [4.02, 8.27, 8.23], [2.02, 1.57, 8.85], [2.01, 3.39, 9.76], [0.0, 9.08, 10.14], [2.01, 11.15, 10.21], [0.0, 5.84, 10.8], [0.0, 0.15, 11.28], [4.02, 3.4, 11.8], [2.01, 7.02, 12.37], [2.01, 10.31, 12.76], [2.01, 4.58, 13.31], [0.0, 11.96, 13.73], [2.01, 1.34, 13.86], [0.0, 7.09, 14.39], [0.0, 8.92, 15.32], [2.01, 1.96, 15.84], [4.02, 4.05, 15.98], [2.01, 11.44, 16.4], [2.01, 5.71, 16.95], [2.01, 9.0, 17.34], [0.0, 12.55, 18.04], [0.0, 3.12, 18.43], [0.0, 10.11, 18.98], [2.01, 4.78, 19.4], [0.0, 6.88, 19.53], [2.01, 12.63, 20.05], [2.01, 1.74, 20.98], [4.02, 7.49, 21.51], [2.01, 9.59, 21.64], [4.02, 4.25, 22.06], [4.02, 11.25, 22.61], [0.0, 1.81, 23.0], [1.99, 5.45, 23.62], [2.01, 8.67, 24.11], [2.02, 2.98, 24.64], [0.0, 10.38, 25.04], [1.99, 12.41, 24.91], [0.04, 5.66, 25.6], [0.14, 7.36, 26.8], [3.85, 12.22, 27.9], [1.82, 1.07, 27.06], [2.26, 9.51, 28.83], [3.53, 3.17, 28.51], [2.09, 5.68, 28.13], [2.34, 4.47, 41.17], [0.33, 3.19, 40.47], [2.34, 5.74, 39.08], [0.33, 4.47, 38.38], [2.34, 4.47, 36.99], [0.33, 3.19, 36.29], [2.34, 5.74, 34.86], [0.33, 4.47, 34.23], [2.34, 4.45, 32.75], [0.36, 3.22, 32.12], [2.32, 5.78, 30.75], [0.35, 4.53, 30.02], [2.34, 7.01, 41.17], [0.33, 5.74, 40.47], [2.34, 8.28, 39.08], [0.33, 7.01, 38.38], [2.34, 7.01, 36.99], [0.33, 5.74, 36.29], [2.34, 8.29, 34.86], [0.33, 7.02, 34.22], [2.34, 7.03, 32.79], [0.34, 5.74, 32.16], [2.3, 8.25, 30.65], [0.3, 6.99, 30.14], [2.34, 9.55, 41.17], [0.33, 8.28, 40.47], [2.34, 10.83, 39.08], [0.33, 9.55, 38.38], [2.34, 9.55, 36.99], [0.33, 8.28, 36.29], [2.34, 10.82, 34.86], [0.33, 9.56, 34.21], [2.33, 9.55, 32.73], [0.31, 8.31, 32.12], [2.3, 10.85, 30.64], [0.27, 9.54, 29.92], [2.34, 12.1, 41.17], [0.33, 10.83, 40.47], [2.34, 0.65, 39.08], [0.33, 12.1, 38.38], [2.34, 12.1, 36.99], [0.33, 10.83, 36.29], [2.34, 0.65, 34.85], [0.33, 12.08, 34.22], [2.33, 12.08, 32.75], [0.31, 10.81, 32.09], [2.33, 0.64, 30.72], [0.32, 12.16, 30.07], [2.34, 1.92, 41.17], [0.33, 0.65, 40.47], [2.34, 3.19, 39.08], [0.33, 1.92, 38.38], [2.34, 1.92, 36.99], [0.33, 0.65, 36.29], [2.34, 3.19, 34.86], [0.33, 1.92, 34.22], [2.34, 1.94, 32.73], [0.33, 0.63, 32.16], [2.34, 3.21, 30.58], [0.35, 1.92, 30.14]], "largest_force_eV_per_A": 0.059}, "notes_on_the_results": {"warnings": ["The joined cell has rearranged, moving an atom of Bi in BiS₂ by 2.3 Å, and another search could end elsewhere.", "The crystals have begun to react or mix, and the values include that. These atoms have lost at least half of their shortest bonds to their own crystal, and are bonded to the other: 1 S of BiS₂ (from S to Co) and 1 S of BiS₂ (from Bi to Co).", "Alone, the slab of BiS₂ has rearranged, moving an atom of Bi by 3.7 Å. Its bare levels are that slab's, and the work is measured against it.", "The comparison with measurements had no search of the whole zone, and took every spin–orbit shift from r²SCAN, so it doesn't test how the edges of BiS₂ are found here."]}, "run_times": ["structure search with the learned potential PET-MAD and D3 (108 atoms): 255 s on 16 vCPUs (AMD EPYC).", "r²SCAN+rVV10 potentials and edges of a bulk crystal in our DFT code (12 atoms): 11 s on 16 vCPUs (Intel Xeon).", "HSE06 band edges of a bulk crystal in our DFT code (12 atoms): 14 s on 16 vCPUs (AMD EPYC).", "r²SCAN+rVV10 relaxation of a slab in our DFT code, 3 runs (48 to 108 atoms): 73 to 4,165 s each on 16 vCPUs (AMD EPYC, Intel Xeon).", "r²SCAN+rVV10 single point of a slab in our DFT code (108 atoms): 741 s on 60 vCPUs (Intel Xeon).", "r²SCAN+rVV10 single point of a slab in our DFT code, 2 runs (48 to 60 atoms): 85 to 700 s each on 16 vCPUs (Intel Xeon).", "HSE06 band edges of BiS₂, at listed points and over the zone, in our DFT code (12 atoms): 21 s on 16 vCPUs (AMD EPYC).", "HSE06 band edges of BiS₂ over the zone, without and with spin–orbit coupling, each started from r²SCAN, in our DFT code (12 atoms): 259 s on 16 vCPUs (Intel Xeon)."]}